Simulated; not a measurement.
{"formula": "SrBAsO5", "space_group": "P3_121", "property": "infrared spectrum", "method": {"name": "r²SCAN, from the harmonic vibrations at Γ and the Born charges", "program": "dft", "known_error": "In our tests of r²SCAN on 200 measured infrared and Raman lines of 41 crystals, half of the frequencies were within 1.6% and nine in ten within 7%, soft ones worst, but no intensity was compared with a measurement."}, "notes": ["By symmetry, the optical modes are 10A1, seen in Raman spectra alone; 13A2, seen in infrared spectra alone; and 23E, seen in both Raman and infrared spectra.", "The remaining notes are on the crystal's structure and ground state.", "The gap in r²SCAN is typically 20 to 30% too narrow, by our tests."], "caution": "Some of these results are doubtful; see the notes after them.", "values": {"infrared_active_lines": 36, "strongest_line_cm-1": null, "as_calculated_for_the_unstable_structure": {"strongest_line_cm-1": 995, "its_intensity_km_per_mol": 912, "total_intensity_km_per_mol": 5595, "highest_polar_longitudinal_frequency_cm-1": 1161, "lines": [{"frequency_cm-1": -73, "symmetry": "A2 (∥ c)", "relative_intensity": 0, "raman_active": false, "kinetic_energy": "O 92%"}, {"frequency_cm-1": 364, "symmetry": "E (⊥ c)", "relative_intensity": 23, "raman_active": true, "kinetic_energy": "O 88%"}, {"frequency_cm-1": 737, "symmetry": "A2 (∥ c)", "relative_intensity": 36, "raman_active": false, "kinetic_energy": "O 85%"}, {"frequency_cm-1": 762, "symmetry": "E (⊥ c)", "relative_intensity": 98, "raman_active": true, "kinetic_energy": "O 76%"}, {"frequency_cm-1": 817, "symmetry": "E (⊥ c)", "relative_intensity": 87, "raman_active": true, "kinetic_energy": "B 51%, O 48%"}, {"frequency_cm-1": 864, "symmetry": "E (⊥ c)", "relative_intensity": 25, "raman_active": true, "kinetic_energy": "O 85%"}, {"frequency_cm-1": 924, "symmetry": "A2 (∥ c)", "relative_intensity": 36, "raman_active": false, "kinetic_energy": "O 78%, As 22%"}, {"frequency_cm-1": 994, "symmetry": "E (⊥ c)", "relative_intensity": 59, "raman_active": true, "kinetic_energy": "B 62%, O 36%", "motion": "stretches B–O"}, {"frequency_cm-1": 995, "symmetry": "A2 (∥ c)", "relative_intensity": 100, "raman_active": false, "kinetic_energy": "B 52%, O 48%", "motion": "stretches B–O"}, {"frequency_cm-1": 1159, "symmetry": "E (⊥ c)", "relative_intensity": 3, "raman_active": true, "kinetic_energy": "B 51%, O 48%", "motion": "stretches B–O"}], "all_absorbing_lines_cm-1": [-73, 73, 81, 91, 95, 98, 136, 144, 177, 180, 202, 210, 253, 284, 299, 327, 364, 383, 412, 436, 478, 508, 540, 599, 710, 737, 762, 779, 817, 864, 924, 924, 926, 994, 995, 1159], "their_relative_intensities": [1, 0, 0, 7, 1, 1, 9, 14, 8, 1, 0, 1, 1, 5, 16, 1, 23, 18, 3, 0, 2, 3, 7, 16, 9, 36, 98, 0, 87, 25, 3, 36, 19, 59, 100, 3]}}, "structure": {"cell": {"a": 7.049, "c": 6.962}, "sites": [["Sr", "3a", 0.3934, 0, "1/3"], ["B", "3a", 0.8988, 0, "1/3"], ["As", "3b", 0.4105, 0, "5/6"], ["O", "3b", 0.9686, 0, "5/6"], ["O", "6c", 0.1452, 0.6, 0.3283], ["O", "6c", 0.1529, 0.337, 0.0235]], "relaxed_in": "r²SCAN", "starting_structure": "a guess, made by putting other elements into another crystal's structure, and relaxing or resizing it with learned potentials"}, "ground_state": {"method": "r²SCAN", "program": "dft", "energy_above_hull_meV_per_atom": 0, "magnetic_order": "none"}, "notes_on_the_results": {"notes": ["The second strongest line, at 762 cm⁻¹, is 98% as strong as the strongest, so a small error could make them change places. No line or strength counts as a value, since the structure is unstable.", "The Born charges, as means over directions and each element's atoms, are 2.60 for Sr, 2.60 for B, 3.40 for As and −1.72 for O.", "An imaginary frequency means that in r²SCAN the crystal would distort along that vibration. Moving the atoms along the vibration at 73i cm⁻¹ would lower the space group to P3_1.", "The lines are at their harmonic, transverse frequencies, and a negative one is imaginary. Stability away from Γ wasn't calculated. Only some are described one by one, mostly the strongest. Intensities are areas, averaged over directions and for a mole of the formula as it's written. A relative one has the largest as 100. Brackets give the direction of the field that is absorbed. Only the main shares of the kinetic energy are given. A line with no motion named may still stretch bonds."]}, "run_times": {"this_property": ["r²SCAN DFPT Γ-point phonons, permittivity and Born charges with their ground state (24 atoms, 48 k-points, 48-point k-mesh for the field's response in a reduced basis): 13 min on 16 vCPUs (Intel Xeon)."]}}